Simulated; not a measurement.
{"formula": "GeAt2", "space_group": "R-3m", "property": "Bader charges", "method": {"name": "r²SCAN+rVV10, with Bader's analysis of the density", "program": "our DFT code", "known_error": "In our tests on over 100 crystals, our DFT code's and VASP's mean charges of an element differed by 0.01 e in the median, and by about 0.3 e at most, in perchlorates, where our DFT code's match a calculation with all the electrons."}, "notes": ["A Bader charge is not an oxidation state: in a salt it's usually smaller, and in an alloy it also counts how the atoms share the space.", "Our own script averages the atoms' charges, and gives any maximum of the density on a bond between two like atoms of a non-metal or metalloid to those atoms.", "The values leave out spin–orbit coupling.", "The remaining notes are on the crystal's structure and ground state.", "Nearly all the compounds of At from which the hull is built are copies of like elements' compounds, so a missing competing phase is likelier than usual.", "Spin–orbit coupling, left out unless a result names it, is strong in At. In our r²SCAN tests it raised four astatides' formation energies by 0.2 eV per At atom, lowered KAtF₄'s by as much, and narrowed the astatides' gaps by up to 0.9 eV.", "The gap in r²SCAN+rVV10 is typically 20 to 30% too narrow, by our tests.", "With spin–orbit coupling a gap in r²SCAN+rVV10 is usually too narrow, so it needn't be nearer the real one than the gap without."], "structure": {"cell": {"a": 4.309, "c": 21.278}, "sites": [["Ge", "3a", 0, 0, 0], ["At", "6c", 0, 0, 0.2479]], "relaxed_in": "r²SCAN+rVV10", "starting_structure": "a guess, made by putting other elements into another crystal's structure, with its cell estimated from like compounds, by learned potentials and a fit to DFT's volumes"}, "values": {"mean_charges_e": {"Ge": 0.58, "At": -0.29}, "mean_basin_volumes_Å3": {"Ge": 20.6, "At": 46.7}}, "ground_state": {"method": "r²SCAN+rVV10", "program": "our DFT code", "energy_above_hull_meV_per_atom": 0, "magnetic_order": "none"}, "run_times": {"this_property": ["Our DFT code, r²SCAN+rVV10 single point with Bader charges (3 atoms, 392 k-points): 14 s on 4 vCPUs (Intel Xeon)."]}}